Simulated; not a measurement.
{"material": "I4/mcm Ta₂Si(211) on F-43m ZnTe(100)", "family": "metals on semiconductors and insulators", "design": {"substrate": "ZnTe", "film": "Ta2Si", "fit": 1}, "method": "One abrupt interface between two stoichiometric slabs in vacuum, at 0 K, with the film strained to the substrate. Indices are on the axes of each space group's standard setting. Each crystal was relaxed beforehand in r²SCAN+rVV10 in VASP. The learned potential PET-MAD ranked its faces and endings, and with D3 chose the arrangement, and but for magnetic metals and some other magnets set the film's thinning and inner displacements and each slab's far face, which DFT holds as they are. r²SCAN+rVV10 in our DFT code (PAW, 480 eV, dipole correction) relaxed up to 6 Å on each side of the interface, and the same atoms of each slab alone, for up to three pairs of endings. The values are those of the pair with the highest work of separation less the cost of its two cuts, which is the potential's less what the bare slabs gain in DFT. Band edges are those of the unstrained bulk crystals in HSE06, plus any spin–orbit shift from r²SCAN in VASP, lined up by the atoms' potentials in each slab's middle, and followed to the interface along any field there.", "check_against_measurements": {"summary": "The barriers were compared with published measurements on 249 pairs, whatever face was measured and with a pair's two barriers related by its measured gap, and were 0.45 eV off for electrons and 0.53 for holes (root mean square), with the largest misses on wide gaps. Their differences between two substrates under one metal beat predicting none, though for electrons only narrowly without the gaps of over 5 eV, but those between two metals on one substrate didn't: they were 0.44 eV off against 0.38, though 70% of those measured at 0.2 eV or more had the right sign. The works were compared with those of 62 pairs, mostly from liquid drops on ceramics or glass and then raised by 28% (the median by which the solid metals' calculated surface energies exceed their liquids' measured surface tensions), and were 0.76 J/m² too high on average, most of all on nitrides, SiC and diamond, and their differences were worse than predicting none (1.04 against 0.54 J/m²). The dipole is unchecked. Where two metals' barriers were calculated to differ by 0.65 eV or more, the measured difference was typically a third of that, so a ranking of metals is the calculation's, and may not hold in real contacts. The 25 electron barriers that were calculated at 0.6 eV or less, with 1.5 eV or more for holes, were 0.5 eV too low on average. About a fifth of the library was added after this comparison: most of its magnets, ordered alloys and semimetals, every crystal of over 24 atoms, and those with Pr, Nd or a noble gas. Eleven electron barriers with those metals, seven of them Cr's, were then 0.77 eV off, or 0.43 without Cr on BN, which was 2.2 eV too low. Three more were stopped unfinished.", "properties": {"electron barrier": {"bar": "missed, with an error in a change of substrate of 0.63 eV, against a bar of 0.40 and 1.31 for predicting no change", "least_change_taken_as_resolved": "0.65 eV"}, "hole barrier": {"bar": "missed, with an error in a change of substrate of 0.80 eV, against a bar of 0.40 and 1.71 for predicting no change", "least_change_taken_as_resolved": "0.8 eV"}}, "failed": {"a barrier's change between two metals on one substrate": "an error of 0.44 eV, against a bar of 0.40 and 0.38 for predicting no change", "work of separation": "an error in a change of 1.04 J/m², against a bar of 0.45 and 0.54 for predicting no change"}}, "known_limit": "Against measurements of liquid metals on crystals with a gap, this method's works of separation did worse than predicting no change. They are those of ideal, clean faces, and can be many times the measured ones, above all on diamond, SiC and nitrides. Our DFT code often warns that a k-mesh, which is shifted off Γ, lacks the crystal's symmetry. For 107 bulk crystals with that warning, the HSE06 gaps were within 0.1 eV of VASP's. Its effect on the slabs is untested.", "warnings": ["Nothing tests how far the two crystals would react in time, or whether this interface could be grown. Other faces, endings or oxygen contents can give very different values."], "caution": "Some of these results are doubtful; see the notes after them.", "substrate": {"formula": "ZnTe", "space_group": "F-43m", "lattice_lengths_A": [6.085, 6.085, 6.085], "face": "(100)", "cells_in_the_ending": 2, "outer_planes_before_relaxing": "Te, Zn₂ at 1.5 Å", "on_the_relaxed_bare_face": "each element's outermost atom lies at a depth of 0.0 Å for Te and 1.9 Å for Zn", "hse06_gap_eV": 2.03, "r2scan_rvv10_gap_without_spin_orbit_coupling_eV": 1.83, "spin_orbit_coupling_included": true, "bare_ionisation_energy_eV": 6.17, "bare_electron_affinity_eV": 4.13}, "film": {"formula": "Ta2Si", "space_group": "I4/mcm", "lattice_lengths_A": [6.152, 6.152, 5.042], "face": "(211)", "cells_in_the_ending": 1, "outer_planes_before_relaxing": "TaSi, Ta₂ at 0.6 Å, TaSi at 1.1 Å, TaSi at 2.5 Å", "on_the_relaxed_bare_face": "each element's outermost atom lies at a depth of 0.0 Å for Si and 0.5 Å for Ta", "note": "The lattice lengths are the unstrained crystal's, and the bare levels the strained film's.", "bare_work_function_eV": 4.38}, "fit": "4 cells of Ta₂Si(211) on 8 of ZnTe(100), with [11-3] along [01-1], in 148.1 Å² and 216 atoms; the film is strained by −1.4% and −5.0% in the plane and +2.1% along its normal", "values": {"electron_barrier_eV": 1.63, "hole_barrier_eV": 0.4, "work_of_separation_J_per_m2": 1.79, "shortest_distance_across_A": 2.53, "interface_dipole_eV": -1.39}, "standard_errors": {}, "definitions": {"electron_barrier_eV": "The substrate's conduction edge less the Fermi level.", "hole_barrier_eV": "The Fermi level less the substrate's valence edge.", "work_of_separation_J_per_m2": "The energy to part the interface into two relaxed slabs, with the film still strained.", "shortest_distance_across_A": "The shortest distance between an atom of the substrate and one of the film.", "interface_dipole_eV": "How far joining raises the film's levels against the substrate's, from where a common vacuum level puts them."}, "search": ["the learned potential PET-MAD, with D3's dispersion, relaxed 32 placings of 2 pairs of endings, and has a work of separation of 1.90 J/m² for this one", "ZnTe(100) is made neutral by a partly filled outer plane, and ends, before relaxing and in 2 cells of its face, in Te, Zn₂ at 1.5 Å", "Ta₂Si ends, before relaxing and in one cell of its face, in TaSi, Ta₂ at 0.6 Å, TaSi at 1.1 Å, TaSi at 2.5 Å"], "other_endings": ["in the same DFT with ZnTe ending in Zn, Te₂ at 1.5 Å, which ranks 0.17 J/m² behind: electron barrier 0.93 eV, hole barrier 1.10 eV, dipole +0.29 eV and work of separation 1.40 J/m², with a bare ionisation energy of 5.19 eV for ZnTe and Si–Zn nearest across (its joined cell's furthest atom, of Zn, moved 2.95 Å; less sure, for a rearranged joined cell and a rearranged bare slab)"], "bonding": "shortest distance across 2.53 Å (Si–Te, the film's atom first); contacts within 1.17 times their covalent radii and 0.7 Å of both atoms' shortest: Si–Te 1.4 per nm² at 2.53–2.63 Å, Ta–Zn 13.5 per nm² at 2.65–3.41 Å, Ta–Te 8.8 per nm² at 2.66–3.12 Å, Si–Zn 0.7 per nm² at 2.66 Å", "structure": {"cell_A": [[0.0, 8.606, 0.0], [-17.212, 0.0, 0.0], [0.0, 0.0, 44.8]], "symbols": "Te Zn Zn Te Te Zn Zn Te Te Zn Zn Te Te Zn Zn Te Te Zn Zn Te Te Zn Zn Te Te Zn Zn Te Te Zn Zn Te Te Zn Zn Te Te Zn Zn Te Te Zn Zn Te Te Zn Zn Te Te Zn Zn Te Te Zn Zn Te Te Zn Zn Te Te Zn Zn Te Te Zn Zn Te Te Zn Zn Te Te Zn Zn Te Te Zn Zn Te Te Zn Zn Te Te Zn Zn Te Te Zn Zn Te Te Zn Zn Te Si Ta Ta Ta Ta Si Si Ta Ta Ta Ta Si Si Ta Ta Ta Ta Si Si Ta Ta Ta Ta Si Si Ta Ta Ta Ta Si Si Ta Ta Ta Ta Si Si Ta Ta Ta Ta Si Si Ta Ta Ta Ta Si Si Ta Ta Ta Ta Si Si Ta Ta Ta Ta Si Si Ta Ta Ta Ta Si Si Ta Ta Ta Ta Si Si Ta Ta Ta Ta Si Si Ta Ta Ta Ta Si Si Ta Ta Ta Ta Si Si Ta Ta Ta Ta Si Si Ta Ta Ta Ta Si Si Ta Ta Ta Ta Si Si Ta Ta Ta Ta Si Si Ta Ta Ta Ta Si", "substrate_atoms": 96, "positions_from_the_learned_potential_A": [[-8.6, 6.44, 7.28], [-10.17, 6.46, 9.2], [-11.33, 2.16, 9.21], [-10.76, 4.31, 10.6], [-6.45, 4.31, 10.6], [-12.91, 4.32, 12.14], [-8.6, 4.28, 12.14], [-8.61, 6.45, 13.65], [-8.61, 2.15, 13.65], [-10.76, 6.45, 15.17], [-10.76, 2.15, 15.17], [-10.76, 4.3, 16.69], [-6.45, 4.3, 16.69], [-12.91, 4.3, 18.21], [-8.61, 4.3, 18.21], [-8.61, 6.45, 19.74], [-8.61, 2.15, 19.74], [-10.78, 6.13, 21.3], [-10.73, 1.92, 21.18], [-10.77, 3.91, 22.79], [-6.42, 4.77, 22.64], [-8.56, 8.53, 24.44], [-8.28, 5.84, 24.58], [-7.95, 3.08, 24.93], [-12.9, 2.14, 7.28], [-14.48, 2.16, 9.2], [-15.64, 6.46, 9.21], [-15.06, 0.01, 10.6], [-10.76, 0.0, 10.6], [-0.0, 0.02, 12.14], [-12.91, 8.58, 12.14], [-12.91, 2.15, 13.65], [-12.91, 6.45, 13.65], [-15.06, 2.15, 15.17], [-15.06, 6.45, 15.17], [-15.06, 0.0, 16.69], [-10.76, 0.0, 16.69], [0.0, 0.0, 18.21], [-12.91, 0.0, 18.21], [-12.91, 2.15, 19.74], [-12.91, 6.45, 19.74], [-15.09, 2.03, 21.27], [-15.02, 6.23, 21.22], [-14.89, 8.37, 22.72], [-10.65, 8.4, 22.7], [-12.97, 3.05, 24.32], [-12.74, 0.24, 24.32], [-12.4, 5.86, 24.91], [-17.21, 6.44, 7.28], [-1.57, 6.46, 9.2], [-2.73, 2.16, 9.21], [-2.15, 4.31, 10.6], [-15.06, 4.31, 10.6], [-4.3, 4.32, 12.14], [-17.21, 4.28, 12.14], [0.0, 6.45, 13.65], [0.0, 2.15, 13.65], [-2.15, 6.45, 15.17], [-2.15, 2.15, 15.17], [-2.15, 4.3, 16.69], [-15.06, 4.3, 16.69], [-4.3, 4.3, 18.21], [0.0, 4.3, 18.21], [0.0, 6.45, 19.74], [0.0, 2.15, 19.74], [-2.19, 6.5, 21.31], [-2.13, 2.14, 21.26], [-2.17, 4.3, 22.81], [-15.12, 4.15, 22.82], [-16.51, 7.56, 24.69], [-0.01, 4.95, 24.44], [-17.07, 1.78, 24.74], [-4.3, 2.14, 7.28], [-5.87, 2.16, 9.2], [-7.03, 6.46, 9.21], [-6.46, 0.01, 10.6], [-2.15, 0.0, 10.6], [-8.61, 0.02, 12.14], [-4.3, 8.58, 12.14], [-4.3, 2.15, 13.65], [-4.3, 6.45, 13.65], [-6.45, 2.15, 15.17], [-6.45, 6.45, 15.17], [-6.45, 0.0, 16.69], [-2.15, 0.0, 16.69], [-8.61, 0.0, 18.21], [-4.3, 0.0, 18.21], [-4.3, 2.15, 19.74], [-4.3, 6.45, 19.74], [-6.51, 2.52, 21.24], [-6.43, 6.91, 21.2], [-6.42, 0.43, 22.81], [-2.12, 0.07, 22.92], [-4.26, 3.81, 24.54], [-4.16, 1.12, 24.52], [-4.46, 6.78, 24.62], [-5.02, 6.71, 37.52], [-5.75, 2.37, 36.98], [-7.1, 5.15, 36.71], [-6.93, 8.19, 36.63], [-8.35, 2.39, 36.28], [-4.68, 4.61, 36.29], [-4.4, 2.42, 34.85], [-5.09, 6.7, 34.73], [-6.41, 0.94, 34.34], [-6.31, 3.94, 34.24], [-3.37, 4.59, 33.91], [-8.35, 2.44, 33.65], [-8.06, 0.27, 32.45], [-4.48, 2.46, 32.25], [-5.77, 5.28, 31.87], [-10.01, 1.76, 31.78], [-7.03, 2.44, 31.41], [-3.42, 4.61, 31.22], [-7.43, 4.6, 29.99], [-8.11, 0.27, 29.77], [-9.47, 3.12, 29.43], [-5.07, 3.93, 29.32], [-6.37, 6.77, 28.93], [-7.09, 2.44, 28.77], [-6.81, 0.23, 27.43], [-7.44, 4.6, 27.37], [-4.54, 5.22, 27.0], [-8.78, 1.67, 27.03], [-5.72, 2.4, 26.59], [-6.49, 6.74, 26.24], [-9.33, 0.26, 37.52], [-10.05, 4.52, 36.98], [-11.4, 7.3, 36.71], [-11.23, 1.74, 36.63], [-12.65, 4.54, 36.28], [-8.99, 6.76, 36.29], [-8.7, 4.57, 34.85], [-9.39, 0.24, 34.73], [-10.71, 3.09, 34.34], [-10.61, 6.09, 34.24], [-7.67, 6.74, 33.91], [-12.65, 4.59, 33.65], [-12.36, 2.43, 32.45], [-8.78, 4.62, 32.25], [-10.07, 7.43, 31.87], [-14.31, 3.91, 31.78], [-11.33, 4.6, 31.41], [-7.72, 6.75, 31.21], [-11.72, 6.77, 30.01], [-12.44, 2.47, 29.77], [-13.76, 5.3, 29.43], [-9.36, 6.11, 29.29], [-10.7, 0.36, 28.96], [-11.37, 4.63, 28.76], [-11.12, 2.44, 27.42], [-11.7, 6.82, 27.44], [-8.88, 7.33, 26.86], [-13.01, 4.03, 26.95], [-10.06, 4.57, 26.47], [-10.8, 0.3, 26.21], [-13.63, 2.41, 37.52], [-14.35, 6.67, 36.98], [-15.7, 0.85, 36.71], [-15.54, 3.89, 36.63], [-16.95, 6.69, 36.28], [-13.29, 0.3, 36.29], [-13.0, 6.72, 34.85], [-13.69, 2.39, 34.73], [-15.01, 5.25, 34.34], [-14.92, 8.24, 34.24], [-11.97, 0.29, 33.91], [-16.95, 6.74, 33.65], [-16.66, 4.58, 32.45], [-13.09, 6.77, 32.25], [-14.38, 0.98, 31.87], [-1.4, 6.06, 31.78], [-15.64, 6.77, 31.41], [-12.03, 0.32, 31.22], [-16.03, 0.33, 29.97], [-16.72, 4.64, 29.77], [-0.85, 7.44, 29.44], [-13.66, 8.29, 29.31], [-15.01, 2.54, 28.92], [-15.7, 6.83, 28.77], [-15.39, 4.69, 27.42], [-16.07, 0.42, 27.31], [-13.18, 1.01, 26.88], [-0.1, 6.25, 26.85], [-14.32, 6.88, 26.62], [-15.02, 2.61, 26.25], [-0.72, 4.56, 37.52], [-1.44, 0.22, 36.98], [-2.79, 3.0, 36.71], [-2.63, 6.04, 36.63], [-4.04, 0.24, 36.28], [-0.38, 2.46, 36.29], [-0.09, 0.26, 34.85], [-0.79, 4.55, 34.73], [-2.1, 7.4, 34.34], [-2.01, 1.79, 34.24], [-16.27, 2.44, 33.91], [-4.05, 0.29, 33.65], [-3.75, 6.73, 32.45], [-0.18, 0.31, 32.25], [-1.47, 3.13, 31.87], [-5.7, 8.21, 31.78], [-2.73, 0.3, 31.4], [-16.33, 2.47, 31.21], [-3.12, 2.46, 29.97], [-3.81, 6.76, 29.78], [-5.16, 0.95, 29.43], [-0.76, 1.82, 29.32], [-2.08, 4.66, 28.96], [-2.76, 0.34, 28.76], [-2.5, 6.74, 27.45], [-3.08, 2.52, 27.3], [-0.25, 3.25, 27.05], [-4.4, 8.32, 26.93], [-1.48, 0.29, 26.48], [-2.13, 4.69, 26.22]], "relaxed_positions_A": [[-8.6, 6.44, 7.28], [-10.17, 6.46, 9.2], [-11.33, 2.16, 9.21], [-10.76, 4.31, 10.6], [-6.45, 4.31, 10.6], [-12.91, 4.32, 12.14], [-8.6, 4.28, 12.14], [-8.61, 6.45, 13.65], [-8.61, 2.15, 13.65], [-10.76, 6.45, 15.17], [-10.76, 2.15, 15.17], [-10.76, 4.3, 16.69], [-6.45, 4.3, 16.69], [-12.91, 4.3, 18.21], [-8.61, 4.3, 18.21], [-8.61, 6.45, 19.74], [-8.61, 2.15, 19.74], [-10.78, 6.13, 21.31], [-10.74, 1.92, 21.18], [-10.71, 3.91, 22.84], [-6.45, 4.78, 22.63], [-8.64, 8.52, 24.4], [-8.28, 5.86, 24.54], [-7.89, 3.07, 24.95], [-12.9, 2.14, 7.28], [-14.48, 2.16, 9.2], [-15.64, 6.46, 9.21], [-15.06, 0.01, 10.6], [-10.76, 0.0, 10.6], [-0.0, 0.02, 12.14], [-12.91, 8.58, 12.14], [-12.91, 2.15, 13.65], [-12.91, 6.45, 13.65], [-15.06, 2.15, 15.17], [-15.06, 6.45, 15.17], [-15.06, 0.0, 16.69], [-10.76, 0.0, 16.69], [0.0, 0.0, 18.21], [-12.91, 0.0, 18.21], [-12.91, 2.15, 19.74], [-12.91, 6.45, 19.74], [-15.1, 2.03, 21.27], [-15.02, 6.18, 21.21], [-14.98, 8.33, 22.68], [-10.73, 8.39, 22.71], [-12.85, 2.88, 24.41], [-12.87, 0.13, 24.33], [-12.4, 5.78, 24.92], [-17.21, 6.44, 7.28], [-1.57, 6.46, 9.2], [-2.73, 2.16, 9.21], [-2.15, 4.31, 10.6], [-15.06, 4.31, 10.6], [-4.3, 4.32, 12.14], [-17.21, 4.28, 12.14], [0.0, 6.45, 13.65], [0.0, 2.15, 13.65], [-2.15, 6.45, 15.17], [-2.15, 2.15, 15.17], [-2.15, 4.3, 16.69], [-15.06, 4.3, 16.69], [-4.3, 4.3, 18.21], [0.0, 4.3, 18.21], [0.0, 6.45, 19.74], [0.0, 2.15, 19.74], [-2.18, 6.54, 21.34], [-2.13, 2.2, 21.29], [-2.18, 4.34, 22.85], [-15.04, 4.13, 22.85], [-16.52, 7.53, 24.71], [0.04, 4.96, 24.43], [-17.03, 1.79, 24.74], [-4.3, 2.14, 7.28], [-5.87, 2.16, 9.2], [-7.03, 6.46, 9.21], [-6.46, 0.01, 10.6], [-2.15, 0.0, 10.6], [-8.61, 0.02, 12.14], [-4.3, 8.58, 12.14], [-4.3, 2.15, 13.65], [-4.3, 6.45, 13.65], [-6.45, 2.15, 15.17], [-6.45, 6.45, 15.17], [-6.45, 0.0, 16.69], [-2.15, 0.0, 16.69], [-8.61, 0.0, 18.21], [-4.3, 0.0, 18.21], [-4.3, 2.15, 19.74], [-4.3, 6.45, 19.74], [-6.51, 2.53, 21.23], [-6.45, 6.9, 21.15], [-6.53, 0.39, 22.75], [-2.2, 0.16, 23.0], [-4.34, 3.79, 24.52], [-4.39, 1.11, 24.47], [-4.53, 6.79, 24.63], [-4.99, 6.74, 37.58], [-5.72, 2.39, 37.03], [-7.07, 5.17, 36.77], [-6.9, 8.21, 36.69], [-8.32, 2.41, 36.33], [-4.65, 4.63, 36.35], [-4.37, 2.44, 34.91], [-5.06, 6.72, 34.78], [-6.38, 0.97, 34.39], [-6.28, 3.96, 34.3], [-3.34, 4.61, 33.96], [-8.32, 2.46, 33.71], [-8.03, 0.3, 32.51], [-4.45, 2.49, 32.31], [-5.74, 5.31, 31.92], [-9.98, 1.78, 31.84], [-7.04, 2.46, 31.44], [-3.39, 4.63, 31.28], [-7.41, 4.62, 30.04], [-8.06, 0.28, 29.83], [-9.43, 3.14, 29.44], [-5.05, 3.95, 29.38], [-6.34, 6.78, 28.98], [-7.06, 2.45, 28.8], [-6.78, 0.24, 27.44], [-7.4, 4.6, 27.41], [-4.5, 5.2, 26.99], [-8.75, 1.68, 27.05], [-5.69, 2.42, 26.6], [-6.45, 6.73, 26.27], [-9.3, 0.28, 37.58], [-10.02, 4.55, 37.03], [-11.37, 7.32, 36.77], [-11.2, 1.76, 36.69], [-12.62, 4.56, 36.33], [-8.96, 6.78, 36.35], [-8.67, 4.59, 34.91], [-9.36, 0.27, 34.78], [-10.68, 3.12, 34.39], [-10.58, 6.12, 34.3], [-7.64, 6.77, 33.96], [-12.62, 4.61, 33.71], [-12.33, 2.45, 32.51], [-8.75, 4.64, 32.31], [-10.04, 7.46, 31.92], [-14.28, 3.94, 31.84], [-11.34, 4.61, 31.43], [-7.69, 6.77, 31.26], [-11.7, 6.78, 30.06], [-12.4, 2.46, 29.82], [-13.73, 5.31, 29.43], [-9.34, 6.13, 29.34], [-10.66, 0.37, 29.0], [-11.34, 4.62, 28.76], [-11.09, 2.46, 27.42], [-11.69, 6.82, 27.47], [-8.85, 7.32, 26.86], [-13.02, 4.0, 26.98], [-10.06, 4.61, 26.41], [-10.77, 0.29, 26.25], [-13.6, 2.44, 37.58], [-14.32, 6.7, 37.03], [-15.67, 0.87, 36.77], [-15.51, 3.91, 36.69], [-16.92, 6.72, 36.33], [-13.26, 0.33, 36.35], [-12.97, 6.74, 34.91], [-13.66, 2.42, 34.78], [-14.98, 5.27, 34.39], [-14.89, 8.27, 34.3], [-11.94, 0.31, 33.96], [-16.92, 6.77, 33.71], [-16.63, 4.6, 32.51], [-13.05, 6.79, 32.31], [-14.34, 1.0, 31.92], [-1.37, 6.09, 31.84], [-15.64, 6.78, 31.42], [-12.0, 0.33, 31.27], [-16.0, 0.34, 30.02], [-16.67, 4.63, 29.84], [-0.81, 7.46, 29.43], [-13.64, 8.3, 29.35], [-15.0, 2.54, 28.94], [-15.67, 6.81, 28.78], [-15.39, 4.68, 27.39], [-16.04, 0.4, 27.36], [-13.13, 1.01, 26.87], [-0.09, 6.23, 26.88], [-14.31, 6.9, 26.61], [-15.02, 2.55, 26.26], [-0.69, 4.59, 37.58], [-1.41, 0.24, 37.03], [-2.76, 3.02, 36.77], [-2.6, 6.06, 36.69], [-4.01, 0.26, 36.33], [-0.35, 2.48, 36.35], [-0.06, 0.29, 34.91], [-0.76, 4.57, 34.78], [-2.07, 7.42, 34.39], [-1.98, 1.81, 34.3], [-16.24, 2.46, 33.96], [-4.02, 0.31, 33.71], [-3.72, 6.75, 32.51], [-0.15, 0.34, 32.31], [-1.44, 3.15, 31.92], [-5.67, 8.24, 31.84], [-2.73, 0.31, 31.43], [-16.3, 2.48, 31.26], [-3.1, 2.47, 30.04], [-3.76, 6.76, 29.85], [-5.12, 0.99, 29.44], [-0.75, 1.82, 29.38], [-2.05, 4.69, 29.01], [-2.74, 0.34, 28.78], [-2.48, 6.75, 27.46], [-3.02, 2.54, 27.41], [-0.25, 3.23, 27.08], [-4.36, 8.35, 26.93], [-1.45, 0.29, 26.5], [-2.11, 4.68, 26.24]], "largest_force_eV_per_A": 0.051}, "notes_on_the_results": {"warnings": ["ZnTe's bare levels, and so the dipole, are those of its partly filled plane, and may be far from a real surface's. So may the line-up, where the crystals hardly bond.", "The joined cell has rearranged, moving an atom of Zn in ZnTe by 1.6 Å, and another search could end elsewhere."]}, "run_times": ["structure search with the learned potential PET-MAD and D3 (216 atoms): 570 s on 16 vCPUs (AMD EPYC).", "r²SCAN+rVV10 potentials and edges of a bulk crystal in our DFT code (2 atoms): 4 s on 16 vCPUs (AMD EPYC).", "HSE06 band edges of a bulk crystal in our DFT code (2 atoms): 26 s on 16 vCPUs (Intel Xeon).", "r²SCAN+rVV10 relaxation of a slab in our DFT code, 5 runs (96 to 216 atoms): 64 to 990 s each on 16 vCPUs (AMD EPYC).", "r²SCAN+rVV10 single point of a slab in our DFT code, 2 runs (216 atoms): 296 to 347 s each on 60 vCPUs (Intel Xeon).", "r²SCAN+rVV10 single point of a slab in our DFT code, 3 runs (96 to 120 atoms): 139 to 281 s each on 16 vCPUs (AMD EPYC)."]}